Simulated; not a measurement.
{"formula": "Fr2KGdI6", "space_group": "Fm-3m", "property": "magnetic ground state among collinear orders", "method": {"name": "r²SCAN+rVV10", "program": "dft", "known_error": "On compounds whose moments are Gd's in our tests, it told rightly whether a magnet has a net moment or is an antiferromagnet in 74 of 88, and gave a net moment to 14 of the 68 antiferromagnets."}, "notes": ["The moments are spins alone, and a site's is that within a sphere whose radius is about 0.4 of its atom's shortest bond.", "The values with spin–orbit coupling rest on a further run, with no atom moved and the spins started along c. All the others leave it out.", "Nearly all the compounds of Fr from which the hull is built are copies of like elements' compounds, so a missing competing phase is likelier than usual.", "The gap of a halide in r²SCAN+rVV10 is typically 25 to 35% too narrow, by our tests.", "With spin–orbit coupling a gap in r²SCAN+rVV10 is usually too narrow, so it needn't be nearer the real one than the gap without."], "caution": "Some of these results are doubtful; see the notes after them.", "structure": {"cell": {"a": 12.576}, "sites": [["Fr", "8c", 0.25, 0.25, 0.25], ["K", "4a", 0, 0, 0], ["Gd", "4b", 0.5, 0.5, 0.5], ["I", "24e", 0.26, 0, 0]], "relaxed_in": "r²SCAN+rVV10", "starting_structure": "a guess, made by putting other elements into another crystal's structure, with its cell estimated from like compounds, by learned potentials and a fit to DFT's volumes"}, "values": {"magnetic_order": "ferromagnetic", "kind_of_order_is_decided_in_this_method": false, "net_moment_μB_per_formula_unit": 7.0, "magnetisation_T": 0.16, "site_moments_μB": {"Gd": 7.0}, "with_spin_orbit": {"sizes_of_spin_moments_μB": {"Gd": 6.97}, "net_spin_moment_μB_per_formula_unit": 6.97}, "without_it_on_the_same_k_points": {"sizes_of_spin_moments_μB": {"Gd": 7.0}, "net_spin_moment_μB_per_formula_unit": 7.0}, "list_of_orders": [{"order": "spins opposed in 2/3 of the Gd–Gd pairs at 8.89 Å", "energy_meV_per_magnetic_atom": -0.1}, {"order": "spins opposed in half of the Gd–Gd pairs at 8.89 Å", "energy_meV_per_magnetic_atom": 0.0}, {"order": "parallel spins", "energy_meV_per_magnetic_atom": 0}]}, "ground_state": {"method": "r²SCAN+rVV10", "program": "dft", "energy_above_hull_meV_per_atom": 34}, "notes_on_the_results": {"notes": ["By their coarse meshes of k-points, the list's energies can be several meV off.", "The magnetic order is undecided, since the lowest states are too close to rank with confidence. One of them has opposed spins and no net moment, and the values are for another. The spins lie 8.9 Å or more apart and hardly couple, so they would be paramagnetic at all but the lowest temperatures.", "This is the lowest state found from three collinear starts. The list's distances and energies, per Gd, are from rougher runs with fewer k-points, on the structure relaxed from parallel spins. With the full k-points, and relaxed only where that promised a gain, the best other state lies within 0.1 meV per Gd of it."]}}